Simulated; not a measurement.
{"title": "Electromigration barriers: the Y vacancy in Al3Y", "crystal": {"formula": "Al3Y", "structure": "D019", "space group": "P6_3/mmc (194)", "r²SCAN conventional cell's edges in Å, and its angles": [6.299, 6.299, 4.569, 90.0, 90.0, 120.0]}, "method": "Plane-wave PAW DFT in our DFT code, in a periodic cell of 96 sites, at the perfect crystal's lattice at 0 K, with no spin–orbit coupling or zero-point energy. The learned potential PET-MAD proposed the starting structures, and gives none of the values. Structures and vibrations are r²SCAN's, without spin, with 0.25 eV of Gaussian smearing and k-points about 0.25 Å⁻¹ apart. Energies are single points on an interpolated mesh that is three times as fine, extrapolated from 0.15 eV of smearing to none, each with a search for lower electronic and magnetic states at 0.29 Å⁻¹. PBEsol and RPBE take those structures, scaled to their own volumes of the crystal. The smooth cutoff's middle is 360 eV in r²SCAN and 360 eV in the others. Each energy is corrected to zero pressure, by r²SCAN's stress and bulk modulus.", "lab_check": "This method missed its lab check. The main method differed from the measured values of 12 energies of vacancies' formation and migration by 12% on average; 5 elements' activation energies of self-diffusion by 3% on average; 5 elements' diffusion coefficients at high temperatures by a factor of 6.9 on average (all too low); 7 tracers' activation energies in compounds by 27% on average (5 too high); and 4 tracers' diffusion coefficients in compounds by a factor of 110 on average (all too low). Those are in Al, Co, Cu, Mo, MoSi2, Ni2Si, Ni3Al, NiAl, TiAl and W, and we found no firm value for Ru, Rh or Ir. Only the compounds' tracers were outside our limits. Compounds were taken as exactly stoichiometric, though a slight excess of one element can move their energies by more than these misses.", "our_tests": "In r²SCAN, in five or six crystals of high symmetry, cells of over twice the size moved 24 single defects' formation energies by 2% on average (0.13 eV at most), and 10 vacancies' barriers by 2% (0.08 eV). One of those cells' 9 searches for an interstitial missed its lowest form, by 0.2 eV. Denser k-points moved such energies by under 1% on average, and prefactors by up to threefold. A second search, on another potential, repeated 20 of 20 defects' barriers, and VASP's single points differed on 13 by under 1% on average (0.04 eV at most). A search can still miss a lower form or route. ", "about": "As this defect travels it carries 1 Y atom the other way. A migration barrier is the highest saddle of the lowest route found on which the defect advances without end, over the lowest form that has the same atoms, which needn't lie on that route. How much it carries depends on its number too, so the activation energy adds its formation energy, with atoms taken from or given to the bulk. That is an effective energy at 300 °C, with the chemical potentials that the bulk's single defects set at the exact composition. Rates are from classical harmonic transition-state theory, with the forms in equilibrium with each other, and are poor for barriers under about 0.15 eV. All methods use r²SCAN's vibrations of all the free atoms, in which any mode under 1.0 THz counts as that, but for a saddle's unstable one. Diffusion is that of a walk on the listed hops. A hop with no prefactor of its own takes that of r²SCAN's limiting one, and a form with no vibrations of its own takes the entropy of r²SCAN's lowest. The walk's count of parallel paths can be threefold off. The temperatures stand for a working chip, an accelerated test and the hottest step in making its wiring, at zero pressure. The current's force isn't calculated here. Lengths are in Å, volumes in Å³, charges in e and moments in μB. Directions have three indices. Bader charges are rough, and are left out where the program found their basins unstable.", "search": {"about": "The potential tried hops of near atoms of either element into an empty site, and of two in a chain where one alone fell back. The defect had to stay within about 5 Å across, with at most three further misplaced atoms or empty sites. It sought no saddle over 7 eV. r²SCAN screened the likely hops by single points, and refined the lowest routes by climbing-image elastic bands.", "on the potential": {"forms": 27, "elastic bands": 247}, "in r²SCAN": {"single points": 22, "relaxations": 6, "elastic bands": 9}}, "effective formation energy of its lowest form, eV": {"r²SCAN": 1.74, "PBEsol": 1.9, "RPBE": 1.61, "spread": "0.29 eV, or 17% of their mean size"}, "supercell": [[6.2992, -10.9106, 0.0], [-6.2992, -10.9106, 0.0], [0.0, 0.0, -13.7064]], "perfect crystal, in r²SCAN": {"Al": {"mean Bader charge": -0.48, "mean Bader volume": 20.7}, "Y": {"mean Bader charge": 1.43, "mean Bader volume": 16.5}}, "forms, with energies over each method's lowest": [{"form": 1, "energy, eV": {"r²SCAN": 0.0, "PBEsol": 0.0, "RPBE": 0.0}, "in r²SCAN": {"parts": [{"part": "Y vacancy", "neighbours": {"Al": "6 at 2.88, 6 at 3.02"}, "neighbours in the perfect cell": {"Al": "6 at 3.07, 6 at 3.16"}, "neighbours' mean Bader charges": {"Al": -0.3}}], "structure": {"elements, in order": "Al72Y23", "positions": [[-0.0005, -9.112, -5.7749], [1.5923, -6.3549, -5.7749], [-1.5918, -6.3547, -5.7753], [3.0185, -7.1154, -7.9951], [1.372, -9.9665, -7.9952], [4.9271, -10.1187, -7.9952], [-0.0003, -9.3852, -1.1422], [1.8289, -6.2179, -1.1423], [-1.8282, -6.2182, -1.1422], [3.1421, -7.0265, -3.438], [1.3567, -10.1182, -3.438], [4.9352, -10.1234, -3.4157], [-0.0003, -9.1119, -10.2158], [1.5921, -6.3543, -10.2159], [-1.592, -6.3543, -10.2162], [3.1418, -7.0267, -12.5527], [1.3567, -10.1179, -12.5527], [4.9349, -10.1229, -12.575], [3.2052, -14.8262, -5.731], [4.9306, -11.7007, -5.717], [1.3611, -11.6329, -5.731], [-0.0005, -1.5836, -7.9955], [-1.6456, -4.7389, -7.9957], [1.6461, -4.7386, -7.9957], [3.1318, -14.7636, -1.1421], [4.915, -11.7095, -1.1422], [1.3786, -11.7277, -1.1422], [-0.0004, -1.575, -3.4157], [-1.7842, -4.6766, -3.4379], [1.7849, -4.6766, -3.4381], [3.205, -14.8257, -10.2598], [4.9302, -11.7003, -10.2735], [1.3613, -11.6329, -10.2595], [-0.0006, -1.5739, -12.5752], [-1.7847, -4.6765, -12.553], [1.7853, -4.6766, -12.5528], [-3.2044, -14.8258, -5.7312], [-1.3617, -11.633, -5.7312], [-4.9316, -11.7006, -5.7172], [-0.0002, -12.3982, -7.9954], [-1.8609, -15.6219, -7.9953], [1.8615, -15.6222, -7.9954], [-3.1309, -14.7635, -1.1422], [-1.3786, -11.7276, -1.1424], [-4.9158, -11.7094, -1.1423], [0.0, -12.4959, -3.4462], [-1.7765, -15.5731, -3.4462], [1.7773, -15.5734, -3.4461], [-3.2046, -14.8258, -10.2598], [-1.3614, -11.6327, -10.2598], [-4.9313, -11.7003, -10.274], [-0.0001, -12.4956, -12.5446], [-1.7763, -15.5732, -12.5446], [1.777, -15.5733, -12.5447], [-0.0007, -20.2411, -5.7171], [1.8433, -17.1838, -5.7311], [-1.8431, -17.1838, -5.731], [-3.0181, -7.116, -7.9955], [-4.9283, -10.1188, -7.9956], [-1.3728, -9.9664, -7.9955], [-0.0005, -20.2232, -1.1422], [1.7531, -17.1512, -1.1423], [-1.7524, -17.1511, -1.1421], [-3.1411, -7.0265, -3.4383], [-4.9363, -10.1235, -3.4158], [-1.357, -10.1178, -3.4383], [-0.0006, -20.2412, -10.2737], [1.8436, -17.1834, -10.2598], [-1.8432, -17.1835, -10.2597], [-3.1412, -7.0269, -12.5529], [-4.9359, -10.123, -12.5754], [-1.3571, -10.1176, -12.5528], [3.1797, -9.1098, -5.6737], [0.0004, -7.2738, -3.3209], [3.1358, -9.0841, -1.1423], [0.0003, -7.2736, -12.6697], [3.1793, -9.1093, -10.3163], [3.1417, -12.7337, -7.9949], [0.0005, -3.602, -5.6743], [3.1459, -12.7315, -3.4583], [0.0003, -3.6525, -1.1418], [3.1455, -12.731, -12.5324], [0.0001, -3.6012, -10.3174], [-3.1423, -12.7334, -7.9955], [0.0005, -14.5477, -5.77], [-3.1461, -12.7311, -3.4586], [0.0004, -14.5474, -1.1422], [-3.146, -12.7309, -12.5325], [0.0001, -14.5473, -10.2207], [0.0, -18.1755, -7.9956], [-3.1807, -9.1099, -5.6743], [0.0003, -18.1799, -3.4583], [-3.1363, -9.0844, -1.1428], [0.0002, -18.1799, -12.5323], [-3.1805, -9.1096, -10.3171]]}}}, {"form": 2, "energy, eV": {"r²SCAN": 1.36, "PBEsol": 1.17, "RPBE": 1.15}, "in r²SCAN": {"parts": ["Al vacancy", "Al on Y's site"], "the parts' distances from each other, from an antisite's lattice site": [3.07]}}, {"form": 3, "energy, eV": {"r²SCAN": 2.92, "PBEsol": 2.57, "RPBE": 2.48}, "in r²SCAN": {"parts": ["Al vacancy", "Al on Y's site", "Al on Y's site", "Y on Al's site"], "the parts' distances from each other, from an antisite's lattice site": [3.16, 3.07, 2.78, 4.29, 3.07, 3.16], "other atoms far off any site, with that distance": [["Y", 1.36], ["Al", 0.7], ["Al", 0.63]]}}, {"form": 4, "energy, eV": {"r²SCAN": 2.99, "PBEsol": 2.68, "RPBE": 2.58}, "in r²SCAN": {"parts": ["Y vacancy", "Al on Y's site", "Y on Al's site"], "the parts' distances from each other, from an antisite's lattice site": [4.29, 3.16, 3.07], "other atoms far off any site, with that distance": [["Al", 0.79], ["Y", 0.77]]}}], "hops, with energies likewise": [{"hop": 1, "from form": 2, "to form": 1, "moves": ["Al goes 2.5 Å, from Y's site to Al's site"], "saddle, eV": {"r²SCAN": 1.37, "PBEsol": 1.17, "RPBE": 1.15}}, {"hop": 2, "from form": 2, "to form": 2, "moves": ["Al goes 3.34 Å along about ⟨110⟩, from Al's site to Al's site"], "saddle, eV": {"r²SCAN": 2.34, "PBEsol": 2.09, "RPBE": 2.0}}, {"hop": 3, "from form": 1, "to form": 1, "moves": ["Al goes 4.44 Å along about ⟨001⟩, from Al's site to Al's site", "Al goes 4.44 Å along about ⟨001⟩, from Al's site to Al's site"], "saddle, eV": {"r²SCAN": 3.15, "PBEsol": 3.17, "RPBE": 2.87}}, {"hop": 4, "from form": 4, "to form": 3, "moves": ["Al goes 3.43 Å, from Al's site to Y's site", "Y goes 1.32 Å along about ⟨-112⟩, from Al's site to off the sites"], "saddle, eV": {"r²SCAN": 3.36, "PBEsol": 3.05, "RPBE": 2.92}, "note": "To within 0.15 Å, its saddle is also that of hop 5, and they share its rate in the diffusion."}, {"hop": 5, "from form": 3, "to form": 4, "moves": ["Al goes 3.33 Å, from Y's site to Al's site"], "saddle, eV": {"r²SCAN": 3.36, "PBEsol": 3.05, "RPBE": 2.92}, "note": "To within 0.15 Å, its saddle is also that of hop 4, and they share its rate in the diffusion."}, {"hop": 6, "from form": 1, "to form": 4, "moves": ["Al goes 3.49 Å along about ⟨12-2⟩, from Al's site to Y's site", "Y goes 2.97 Å, from Y's site to Al's site"], "saddle, eV": {"r²SCAN": 3.77, "PBEsol": 3.42, "RPBE": 3.27}, "r²SCAN Vineyard prefactor from form 1, THz": 3400.0, "note": "To within 0.15 Å, its saddle is also that of hop 7, and they share its rate in the diffusion."}, {"hop": 7, "from form": 2, "to form": 4, "moves": ["Y goes 2.99 Å, from Y's site to Al's site", "Al goes 1.09 Å along about ⟨12-1⟩"], "saddle, eV": {"r²SCAN": 3.77, "PBEsol": 3.42, "RPBE": 3.27}, "r²SCAN Vineyard prefactor from form 1, THz": 3500.0, "note": "To within 0.15 Å, its saddle is also that of hop 6, and they share its rate in the diffusion."}], "directions": {"in the basal plane": {"the hops in one period of r²SCAN's route, each in some orientation and sense": [7, 4, 5, 7, 7, 4, 5, 7, 2], "limiting hop": {"r²SCAN": 7, "PBEsol": 7, "RPBE": 7}, "migration barrier, eV": {"r²SCAN": 3.77, "PBEsol": 3.42, "RPBE": 3.27, "spread": "0.50 eV, or 14% of their mean size"}, "form 1 isn't on this route, whose barrier from its own lowest form is, in eV": {"r²SCAN": 2.41, "PBEsol": 2.25, "RPBE": 2.13}, "activation energy, with its formation, eV": {"r²SCAN": 5.52, "PBEsol": 5.32, "RPBE": 4.88, "spread": "0.63 eV, or 12% of their mean size"}, "r²SCAN migration volume": 6.4, "rates": {"r²SCAN unstable mode, i THz": 2.6, "r²SCAN Vineyard prefactor from form 1, in the fixed cell, THz": 3500.0, "doubt": "This prefactor is over a hundred times our hops' median. Higher saddles tend to have larger ones, as they soften more of the vibrations. We haven't tested whether the harmonic approximation holds there, so these rates may be far off.", "prefactor with thermal expansion, as used, THz": 16000.0, "log10 of the passages over one such saddle each way, per second, over the number of defects in the lowest form": {"100 °C": {"r²SCAN": -34.7, "PBEsol": -29.9, "RPBE": -28.0, "spread": 6.7}, "300 °C": {"r²SCAN": -17.0, "PBEsol": -13.8, "RPBE": -12.6, "spread": 4.4}, "400 °C": {"r²SCAN": -12.0, "PBEsol": -9.4, "RPBE": -8.3, "spread": 3.7}}}, "log10 of the defect's own diffusion coefficient at 300 °C, in cm²/s": {"r²SCAN": -31.7, "PBEsol": -28.5, "RPBE": -27.3}, "limiting saddle, in r²SCAN": {"moving atoms": [{"element": "Y", "off the straight line": 0.09, "neighbours": {"Al": "1 at 2.79, 1 at 2.85, 1 at 2.88, 1 at 3.00, 2 at 3.14, 1 at 3.34, 1 at 3.54", "Y": "1 at 3.45"}}, {"element": "Al", "off the straight line": 0.17, "neighbours": {"Al": "1 at 2.87, 1 at 2.88, 1 at 2.89, 1 at 2.95, 3 at 2.98, 2 at 3.01, 1 at 3.10, 1 at 3.43", "Y": "1 at 3.14"}}], "structure": {"elements, in order": "Al72Y23", "positions": [[0.0004, -7.2197, -7.9864], [1.564, -6.0694, -5.7159], [-1.557, -6.3453, -5.7284], [2.9668, -7.1033, -7.9786], [1.4957, -10.2943, -8.2667], [4.766, -10.0157, -7.9398], [0.0073, -9.4259, -1.1106], [1.8395, -6.1758, -1.1552], [-1.8303, -6.2383, -1.1349], [3.0807, -7.1174, -3.4904], [1.4414, -10.2486, -3.2865], [4.7725, -9.9993, -3.4809], [0.0279, -9.1612, -10.287], [1.5802, -6.3028, -10.23], [-1.5676, -6.3769, -10.2337], [3.1263, -6.9669, -12.5604], [1.3539, -10.1598, -12.5634], [4.9872, -10.1014, -12.5708], [3.1916, -14.7956, -5.7152], [4.8034, -11.6086, -5.7137], [1.5016, -11.9135, -5.7142], [-0.0335, -1.5099, -7.9853], [-1.6363, -4.7302, -7.9754], [1.652, -4.5954, -8.0069], [3.1259, -14.8087, -1.1222], [4.951, -11.6455, -1.1407], [1.3823, -11.7824, -1.1063], [-0.0363, -1.4882, -3.4164], [-1.7767, -4.6761, -3.4337], [1.763, -4.5975, -3.4071], [3.2154, -14.8704, -10.2826], [4.9471, -11.654, -10.2786], [1.4099, -11.7784, -10.3571], [0.0356, -1.5342, -12.5723], [-1.765, -4.7112, -12.5575], [1.7608, -4.6264, -12.5581], [-3.187, -14.7482, -5.715], [-1.192, -11.5725, -5.7284], [-5.0072, -11.6146, -5.7117], [0.0372, -12.5193, -7.997], [-1.9057, -15.6194, -7.9794], [1.8858, -15.6423, -7.9973], [-3.1337, -14.7093, -1.1497], [-1.3613, -11.7557, -1.1664], [-4.9033, -11.6623, -1.1479], [0.0331, -12.5786, -3.4288], [-1.8147, -15.5829, -3.4511], [1.7829, -15.5863, -3.4307], [-3.2208, -14.7669, -10.2523], [-1.3062, -11.6479, -10.2141], [-4.9232, -11.6601, -10.2564], [-0.0214, -12.5305, -12.5467], [-1.7996, -15.5422, -12.5441], [1.7972, -15.6203, -12.5444], [-0.1369, -20.1434, -5.7222], [1.8667, -17.1887, -5.7218], [-1.9043, -17.2699, -5.7341], [-3.0151, -7.1172, -7.9671], [-4.9955, -10.0586, -7.9669], [-1.1595, -9.9279, -7.9049], [0.0033, -20.1851, -1.1511], [1.7629, -17.1864, -1.1349], [-1.7755, -17.1274, -1.1475], [-3.1225, -7.0424, -3.442], [-5.0016, -10.0531, -3.4395], [-1.2381, -10.114, -3.4722], [-0.0049, -20.2119, -10.2565], [1.8735, -17.2219, -10.2621], [-1.8817, -17.1514, -10.2561], [-3.1287, -7.0972, -12.5508], [-4.8884, -10.0769, -12.5639], [-1.3646, -10.1385, -12.5472], [1.5365, -8.9211, -5.8411], [0.0004, -7.2515, -3.2455], [3.1328, -9.062, -1.0573], [0.0291, -7.2959, -12.7013], [3.1699, -9.0768, -10.3897], [3.2072, -12.8191, -8.0632], [-0.0286, -3.4987, -5.6642], [3.1926, -12.7801, -3.3654], [-0.0244, -3.6076, -1.1365], [3.2041, -12.7538, -12.5627], [-0.0217, -3.5543, -10.3224], [-3.127, -12.646, -7.9518], [-0.0148, -14.6125, -5.7619], [-3.1366, -12.6528, -3.492], [0.0028, -14.5897, -1.1219], [-3.1446, -12.7019, -12.5237], [0.0001, -14.6188, -10.2384], [0.0008, -18.1244, -8.0164], [-3.1539, -9.1342, -5.68], [-0.002, -18.1281, -3.4439], [-3.1027, -9.1109, -1.1868], [-0.0274, -18.1534, -12.5243], [-3.128, -9.1362, -10.2379]]}}}, "along c": {"the hops in one period of r²SCAN's route, each in some orientation and sense": [7, 4, 5, 7, 1, 1, 7, 4, 5, 7, 1, 1], "limiting hop": {"r²SCAN": 7, "PBEsol": 7, "RPBE": 7}, "energies and rates": "the same as in the basal plane", "log10 of the defect's own diffusion coefficient at 300 °C, in cm²/s": {"r²SCAN": -31.8, "PBEsol": -28.6, "RPBE": -27.4}}}, "for reference, copper's vacancy, calculated alike": {"migration barrier, eV": {"r²SCAN": 0.81, "PBEsol": 0.82, "RPBE": 0.69}, "activation energy, with its formation, eV": {"r²SCAN": 1.96, "PBEsol": 2.07, "RPBE": 1.68}}, "run_times": ["r²SCAN relaxation of the crystal, and its stresses in each functional, in our DFT code (8 atoms): 59 s on 16 vCPUs (AMD EPYC).", "r²SCAN relaxation in our DFT code (96 atoms): 11 s on 16 vCPUs (AMD EPYC).", "r²SCAN single point, with a search for lower electronic states, in our DFT code (96 atoms): 226 s on 16 vCPUs (AMD EPYC).", "PBEsol single point, with a search for lower electronic states, in our DFT code, 12 runs (95 to 96 atoms): 11 to 18 s each on one H200.", "RPBE single point, with a search for lower electronic states, in our DFT code, 12 runs (95 to 96 atoms): 11 to 15 s each on one H200.", "r²SCAN vibrations in our DFT code, 5 runs (95 to 96 atoms): 9 to 267 s each on one H200.", "search for forms and paths on a learned potential (95 atoms): 1,918 s on 16 vCPUs (AMD EPYC).", "r²SCAN single points on proposed structures in our DFT code, 4 runs (95 atoms): 8 to 12 s each on one H200.", "r²SCAN relaxation in our DFT code, 6 runs (95 atoms): 7 to 8 s each on one H200.", "r²SCAN climbing-image elastic band in our DFT code, 9 runs (95 atoms): 13 to 24 s each on one H200.", "r²SCAN single point, with a search for lower electronic states, in our DFT code, 11 runs (95 atoms): 14 to 22 s each on one H200."]}